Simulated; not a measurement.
{"formula": "Mg2Hf3Pt3", "space_group": "P6_3/mcm", "property": "orbital make-up of the electronic states", "method": {"name": "r²SCAN, with Löwdin's projections of the states", "program": "our DFT code", "known_error": "In our tests on 61 crystals, our DFT code and VASP agreed within 0.05 eV on a centre and 1 point on a share nine times in ten, but another choice of orbitals often changes a share by 10 to 60% of itself, and typically moves a centre by 0.1 eV, or by 0.3 for an early metal's d and 0.7 for a metal's p."}, "notes": ["Our DFT code projects the states on free atoms' orbitals, made orthogonal by Löwdin's method, and our own script averages over energy, so counts and shares are approximate.", "A shell's centre is the mean energy of the middle 80% of its filled states, over all its element's atoms, and its marks are the means around their 10% and 90% points. Its count includes its share of the bonds, so a formally empty shell has one too.", "Energies are from the Fermi level, and states are counted down to −12 eV, or −17 for Hf 5d. A shell may have gaps between its marks, so its centre is a mean and needn't be a level. Weight in a distant band can pull a mark far out, and the centre too.", "Densities of states are of both spins, and are converged to about 5%, except beside narrow peaks and in dips. Those at the Fermi level are averaged over about 0.1 eV, so beside a steep edge they take in its tail.", "The rest of the states lies in shells that aren't named, such as most elements' outer s, or in no orbital, as between the atoms. Most metals' empty p shells aren't projected on, so their neighbours' counts and shares take in part of that weight.", "These states are calculated without spin–orbit coupling, which would split Hf 5d and Pt 5d."], "structure": {"cell": {"a": 7.944, "c": 5.362}, "sites": [["Mg", "4d", "1/3", "2/3", 0], ["Hf", "6g", 0.2495, 0, 0.25], ["Pt", "6g", 0.6086, 0, 0.25]], "relaxed_in": "r²SCAN", "starting_structure": "a guess, made by putting other elements into another crystal's structure, and relaxing or resizing it with learned potentials"}, "values": {"filled_shells": {"Hf 5d": {"electrons_per_atom": 3.0, "centre_eV": -2.63, "lower_mark_eV": -5.3, "upper_mark_eV": -0.3}, "Pt 5d": {"electrons_per_atom": 9.0, "centre_eV": -4.08, "lower_mark_eV": -5.2, "upper_mark_eV": -2.8}}, "states_at_the_fermi_level_per_eV_per_atom": 0.54, "mean_states_per_eV_per_atom_in_ranges_from_the_fermi_level": {"−1.5 to 0 eV": 0.53, "−0.3 to 0 eV": 0.62, "0 to 0.3 eV": 0.58, "0 to 1.5 eV": 0.67}, "shares_at_the_fermi_level_percent": {"Hf 5d": 55, "Pt 5d": 10, "the rest": 35}, "states_at_the_fermi_level_per_eV_per_atom_of_its_element": {"Hf 5d": 0.79, "Pt 5d": 0.15}}, "ground_state": {"method": "r²SCAN", "program": "our DFT code", "energy_above_hull_meV_per_atom": 0, "magnetic_order": "none"}, "notes_on_the_results": {"notes": ["Within 1.5 eV of the Fermi level the density of states, per eV and atom and averaged over about 0.1 eV, is highest (1.32) at +1.35 eV. Within 1.5 eV of the Fermi level it is lowest (0.33) at +0.45 eV."]}, "run_times": {"this_property": ["Our DFT code, r²SCAN single point with density of states (16 atoms, 175 k-points, 1,200-point k-mesh for the density of states): 26 s on 16 vCPUs (AMD EPYC)."]}}